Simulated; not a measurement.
{"formula": "FrPbAs", "space_group": "R3m", "property": "band gap", "method": {"name": "HSE06, without phonons or spin–orbit coupling, but for the values that name the coupling", "program": "dft", "known_error": "In our tests on 56 compounds of Tl, Pb or Bi, HSE06 without spin–orbit coupling missed the measured gap by 0.5 eV on average, and was usually too wide."}, "notes": ["HSE06's band edges were sought on its k-mesh, at points where the ground state's bands lie at or near their edges, and where its own levels pointed to a narrower gap. So a place that symmetry doesn't fix is usually taken from those bands, and is only rough.", "The change that spin–orbit coupling makes to the gap is from HSE06 made self-consistent with it.", "The gap with the coupling is the one to compare with measurement.", "In our tests on 16 gaps under 4 eV, HSE06 with the coupling was 0.2 eV narrower than measured on average, and it can be 1 eV narrower in an ionic crystal.", "Coordinates of k are in the reciprocal axes of the conventional cell.", "The remaining notes are on the crystal's structure and ground state.", "Nearly all the compounds of Fr from which the hull is built are copies of like elements' compounds, so a missing competing phase is likelier than usual.", "The ground state's two gaps alone don't show whether spin–orbit coupling has inverted the bands."], "caution": "Some of these results are doubtful; see the notes after them.", "structure": {"cell": {"a": 4.355, "c": 20.867}, "sites": [["Fr", "3a", 0, 0, 0], ["Pb", "3a", 0, 0, 0.484], ["As", "3a", 0, 0, 0.2139]], "relaxed_in": "r²SCAN+rVV10", "starting_structure": "a guess, made by putting other elements into another crystal's structure, with its cell estimated from like compounds, by learned potentials and a fit to DFT's volumes"}, "values": {"band_gap_eV": 0.75, "gap_type": "indirect", "valence_top_at": "near k = (0.05, 0.07, 1.46)", "conduction_bottom_at": "zone-boundary point k = (0, 0, 1.5)", "least_direct_gap_eV": 0.93, "least_direct_gap_at": "near k = (0, 0.07, 1.45)", "band_gap_with_spin_orbit_eV": 0.41, "least_direct_gap_with_spin_orbit_eV": 0.45}, "ground_state": {"method": "r²SCAN+rVV10", "program": "dft", "energy_above_hull_meV_per_atom": 0, "band_gap_eV": 0.67, "band_gap_with_spin_orbit_eV": 0.36, "magnetic_order": "none"}, "notes_on_the_results": {"notes": ["At their nearest, the two edges' k-points lie 0.17 Å⁻¹ apart.", "In so narrow a gap the coupling may have inverted the bands, which this calculation doesn't check."]}, "run_times": {"this_property": ["HSE06 single point with band energies (3 atoms, 196 k-points, bands at 4 k-points): 32 s on 16 vCPUs (Intel Xeon).", "HSE06+SOC single point with band energies (3 atoms, 196 k-points, bands at 4 k-points): 2.9 h on 32 vCPUs (Intel Xeon).", "Together these used 92 vCPU-hours."]}}